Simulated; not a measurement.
{"formula": "K6GaAs3", "space_group": "P2_1/m", "property": "orbital make-up of the electronic states", "method": {"name": "r²SCAN+rVV10, with Löwdin's projections of the states", "program": "our DFT code", "known_error": "In our tests on 61 crystals, our DFT code and VASP agreed within 0.05 eV on a centre and 1 point on a share nine times in ten, but another choice of orbitals often changes a share by 10 to 60% of itself, and typically moves a centre by 0.1 eV, or by 0.3 for an early metal's d and 0.7 for a metal's p."}, "notes": ["Our DFT code projects the states on free atoms' orbitals, made orthogonal by Löwdin's method, and our own script averages over energy, so counts and shares are approximate.", "A shell's centre is the mean energy of the middle 80% of its filled states, over all its element's atoms, and its marks are the means around their 10% and 90% points. Its count includes its share of the bonds, so a formally empty shell has one too.", "Energies are from the valence-band top, and states are counted down to −17 eV. A shell may have gaps between its marks, so its centre is a mean and needn't be a level. Weight in a distant band can pull a mark far out, and the centre too.", "The shares of the highest filled and the lowest empty state are means over any states that are degenerate with them. Those within 0.3 eV can differ, since a flatter band nearby can outweigh that state."], "caution": "Some of these results are doubtful; see the notes after them.", "structure": {"cell": {"a": 9.707, "b": 5.663, "c": 11.258, "beta": 100.75}, "sites": [["K", "2e", 0.0391, 0.25, 0.0756], ["K", "2e", 0.0563, 0.25, 0.4601], ["K", "2e", 0.365, 0.25, 0.9794], ["K", "2e", 0.3813, 0.25, 0.3271], ["K", "2e", 0.4109, 0.25, 0.6309], ["K", "2e", 0.7556, 0.25, 0.221], ["Ga", "2e", 0.8221, 0.25, 0.7202], ["As", "2e", 0.072, 0.25, 0.7749], ["As", "2e", 0.674, 0.25, 0.8758], ["As", "2e", 0.7123, 0.25, 0.5096]], "relaxed_in": "r²SCAN+rVV10", "starting_structure": "a guess, made by putting other elements into another crystal's structure, and relaxing or resizing it with learned potentials"}, "values": {"filled_shells": {"K 3p": {"electrons_per_atom": 6.0, "centre_eV": -14.97, "lower_mark_eV": -15.3, "upper_mark_eV": -14.7}, "Ga 4s": {"electrons_per_atom": 1.1, "centre_eV": -6.56, "lower_mark_eV": -10.2, "upper_mark_eV": -4.8}, "Ga 4p": {"electrons_per_atom": 2.1, "centre_eV": null, "lower_mark_eV": null, "upper_mark_eV": -1.5}, "As 4s": {"electrons_per_atom": 1.7, "centre_eV": -9.51, "lower_mark_eV": -10.2, "upper_mark_eV": -6.8}, "As 4p": {"electrons_per_atom": 4.5, "centre_eV": -1.13, "lower_mark_eV": -3.1, "upper_mark_eV": -0.3}}, "shares_within_0.3_eV_of_the_valence_band_top_percent": {"As 4p": 92, "the rest": 8}, "shares_within_0.3_eV_of_the_conduction_band_bottom_percent": {"As 4s": 20, "As 4p": 14, "Ga 4s": 5, "Ga 4p": 2, "the rest": 59}, "shares_of_the_highest_filled_state_percent": {"As 4p": 87, "Ga 4s": 1, "the rest": 12}, "shares_of_the_lowest_empty_state_percent": {"As 4s": 24, "As 4p": 8, "Ga 4s": 5, "the rest": 64}}, "ground_state": {"method": "r²SCAN+rVV10", "program": "our DFT code", "energy_above_hull_meV_per_atom": 0, "magnetic_order": "none"}, "notes_on_the_results": {"notes": ["Part of Ga 4p lies far down, among the s bands, which pull its lower mark down to −9.4 eV, and can pull its centre too, which comes out at −3.82 eV, so neither is given as a value.", "The highest energy at which K 3p holds most of the states is −14.51 eV, and the next band begins 4.15 eV above that.", "The rest of the states lies in shells that aren't named, such as most elements' outer s, or in no orbital, as between the atoms. At the conduction-band bottom it is so large that the named shells are a poor description. Most metals' empty p shells aren't projected on, so their neighbours' counts and shares take in part of that weight.", "The remaining notes are on the crystal's structure and ground state.", "At its size, the gap in r²SCAN+rVV10 is typically 20 to 40% too narrow, by our tests, and can be under half the real one."]}, "run_times": {"this_property": ["Our DFT code, r²SCAN+rVV10 single point with density of states (20 atoms, 45 k-points, 300-point k-mesh for the density of states): 1.9 min on 16 vCPUs (Intel Xeon)."]}}